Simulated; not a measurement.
{"material": "Fm-3m CaF₂(111) on R-3c Al₆Ge₅(11-20)", "family": "junctions of semiconductors and insulators", "design": {"substrate": "Al6Ge5", "film": "CaF2", "fit": 1}, "method": "One abrupt interface between two stoichiometric slabs in vacuum, at 0 K, with the film strained to the substrate. Indices are on the axes of each space group's standard setting. Each crystal was relaxed beforehand in r²SCAN+rVV10 in VASP. The learned potential PET-MAD ranked its faces and endings, and with D3 chose the arrangement, and but for magnetic metals and some other magnets set the film's thinning and inner displacements and each slab's far face, which DFT holds as they are. r²SCAN+rVV10 in our DFT code (PAW, 480 eV, dipole correction) relaxed up to 6 Å on each side of the interface, and the same atoms of each slab alone, for up to three pairs of endings. The values are those of the pair with the highest work of separation less the cost of its two cuts, which is the potential's less what the bare slabs gain in DFT. Band edges are those of the unstrained bulk crystals in HSE06, plus any spin–orbit shift from r²SCAN in VASP, lined up by the atoms' potentials in each slab's middle, and followed to the interface along any field there.", "check_against_measurements": {"summary": "The valence offsets were compared with published measurements on 103 pairs, whatever face was measured, and the conduction offsets on 40, many of them derived from measured gaps. They were 0.91 and 0.93 eV off (root mean square). Half of the valence offsets were within 0.38 eV, but 19 missed by over 1 eV, and the worst by 3.9 eV. Sorted afterwards, those with a face that is said to be made neutral by a partly filled plane, or with a warning of a field, did no better than predicting no change, and those with a gap of over 6 eV were about 1.2 eV off. The work and the dipole are unchecked. About a fifth of the library was added after this comparison: most of its magnets, ordered alloys and semimetals, every crystal of over 24 atoms, and those with Pr, Nd or a noble gas.", "properties": {"valence offset": {"bar": "missed, with a mean error in a change of 0.92 eV, against a bar of 0.35 and 1.76 for predicting no change", "least_change_taken_as_resolved": "0.95 eV"}, "conduction offset": {"bar": "missed, with a mean error in a change of 0.70 eV, against a bar of 0.35 and 1.42 for predicting no change", "least_change_taken_as_resolved": "0.95 eV"}}}, "known_limit": "Our DFT code often warns that a k-mesh, which is shifted off Γ, lacks the crystal's symmetry. For 107 bulk crystals with that warning, the HSE06 gaps were within 0.1 eV of VASP's. Its effect on the slabs is untested.", "warnings": ["Nothing tests how far the two crystals would react in time, or whether this interface could be grown. Other faces, endings or oxygen contents can give very different values."], "caution": "Some of these results are doubtful; see the notes after them.", "substrate": {"formula": "Al6Ge5", "space_group": "R-3c", "lattice_lengths_A": [11.421, 11.421, 11.629], "face": "(11-20)", "cells_in_the_ending": 1, "outer_planes_before_relaxing": "Al₂Ge₂, Al₂Ge at 0.5 Å, Al₂ at 1.8 Å, Ge₄ at 2.3 Å", "on_the_relaxed_bare_face": "each element's outermost atom lies at a depth of 0.0 Å for Ge and 0.4 Å for Al", "hse06_gap_eV": 0.81, "r2scan_rvv10_gap_without_spin_orbit_coupling_eV": 0.7, "spin_orbit_coupling_included": true, "bare_ionisation_energy_eV": 4.63, "bare_electron_affinity_eV": 3.82}, "film": {"formula": "CaF2", "space_group": "Fm-3m", "lattice_lengths_A": [5.427, 5.427, 5.427], "face": "(111)", "cells_in_the_ending": 1, "outer_planes_before_relaxing": "F, Ca at 0.8 Å, F at 1.6 Å", "on_the_relaxed_bare_face": "each element's outermost atom lies at a depth of 0.0 Å for F and 0.8 Å for Ca", "note": "The lattice lengths are the unstrained crystal's, and the bare levels the strained film's.", "hse06_gap_eV": 9.49, "r2scan_rvv10_gap_without_spin_orbit_coupling_eV": 7.94, "spin_orbit_coupling_included": false, "bare_ionisation_energy_eV": 9.65, "bare_electron_affinity_eV": 0.16}, "fit": "6 cells of CaF₂(111) on 1 of Al₆Ge₅(11-20), with [01-1] along [1-10-1], in 76.7 Å² and 196 atoms; the film is strained by +1.0% and −0.8% in the plane and −0.1% along its normal", "values": {"valence_offset_eV": -6.54, "conduction_offset_eV": 2.15, "work_of_separation_J_per_m2": 0.61, "shortest_distance_across_A": 1.78, "interface_dipole_eV": -1.51, "alignment": "straddling (type I), with the lower conduction edge in Al₆Ge₅ and the higher valence edge in Al₆Ge₅"}, "standard_errors": {}, "definitions": {"valence_offset_eV": "The film's valence edge less the substrate's.", "conduction_offset_eV": "The film's conduction edge less the substrate's.", "work_of_separation_J_per_m2": "The energy to part the interface into two relaxed slabs, with the film still strained.", "shortest_distance_across_A": "The shortest distance between an atom of the substrate and one of the film.", "interface_dipole_eV": "How far joining raises the film's levels against the substrate's, from where a common vacuum level puts them."}, "search": ["the learned potential PET-MAD, with D3's dispersion, relaxed 32 placings of 2 pairs of endings, and has a work of separation of 0.81 J/m² for this one", "Al₆Ge₅ ends, before relaxing and in one cell of its face, in Al₂Ge₂, Al₂Ge at 0.5 Å, Al₂ at 1.8 Å, Ge₄ at 2.3 Å", "CaF₂ ends, before relaxing and in one cell of its face, in F, Ca at 0.8 Å, F at 1.6 Å"], "other_endings": ["in the same DFT with Al₆Ge₅ ending in Ge₂, Al₂ at 0.5 Å, Al₂Ge₃ at 1.9 Å, Al₂ at 2.3 Å (the cut goes through a plane of Ge₄, and leaves it partly filled, with Ge₂), which ranks 0.12 J/m² behind: valence offset −5.89 eV, conduction offset +2.80 eV, dipole −1.13 eV and work of separation 0.50 J/m², with a bare ionisation energy of 4.89 eV for Al₆Ge₅ and F–Al nearest across (its joined cell's furthest atom, of F, moved 1.28 Å; less sure, for next to no gap in the joined cell, states deep in a bare slab's gap, a rearranged joined cell and a rearranged bare slab)"], "bonding": "shortest distance across 1.78 Å (F–Al, the film's atom first); contacts within 1.17 times their covalent radii and 0.7 Å of both atoms' shortest: F–Al 3.9 per nm² at 1.78–1.82 Å, Ca–Ge 3.9 per nm² at 3.22–3.39 Å", "structure": {"cell_A": [[7.649, 0.0, 0.0], [-1.756, 10.025, 0.0], [0.0, 0.0, 53.76]], "symbols": "Al Al Ge Ge Al Al Ge Al Al Ge Ge Ge Ge Al Al Ge Al Al Ge Ge Al Al Al Al Ge Ge Al Al Ge Al Al Ge Ge Ge Ge Al Al Ge Al Al Ge Ge Al Al Al Al Ge Ge Al Al Ge Al Al Ge Ge Ge Ge Al Al Ge Al Al Ge Ge Al Al Al Al Ge Ge Al Al Ge Al Al Ge Ge Ge Ge Al Al Ge Al Al Ge Ge Al Al F Ca F F Ca F F Ca F F Ca F F Ca F F Ca F F Ca F F Ca F F Ca F F Ca F F Ca F F Ca F F Ca F F Ca F F Ca F F Ca F F Ca F F Ca F F Ca F F Ca F F Ca F F Ca F F Ca F F Ca F F Ca F F Ca F F Ca F F Ca F F Ca F F Ca F F Ca F F Ca F F Ca F F Ca F F Ca F F Ca F", "substrate_atoms": 88, "positions_from_the_learned_potential_A": [[3.37, 0.94, 6.69], [-0.42, 4.09, 6.71], [5.34, 8.86, 6.61], [3.51, 6.19, 6.59], [2.86, 8.69, 6.67], [5.98, 6.37, 6.66], [1.47, 2.51, 6.91], [0.96, 0.32, 8.12], [2.0, 4.7, 8.11], [5.92, 3.56, 8.78], [0.09, 6.37, 8.55], [4.68, 1.46, 8.76], [1.11, 8.67, 8.55], [4.47, 9.55, 9.03], [4.38, 5.51, 9.01], [4.42, 7.52, 10.51], [2.9, 1.73, 10.48], [0.06, 3.28, 10.49], [0.59, 0.72, 10.64], [2.37, 4.3, 10.63], [2.15, 8.77, 10.88], [-0.96, 6.26, 10.88], [2.83, 6.31, 12.07], [6.01, 8.73, 12.07], [6.14, 4.26, 12.37], [4.46, 0.75, 12.37], [3.8, 3.29, 12.57], [6.8, 1.73, 12.57], [0.6, 7.52, 12.65], [0.37, 5.3, 13.87], [0.82, 9.74, 13.87], [5.05, 8.59, 14.37], [0.84, 1.44, 14.37], [3.79, 6.45, 14.37], [2.1, 3.58, 14.37], [5.52, 4.73, 14.86], [5.08, 0.29, 14.86], [5.3, 2.51, 16.08], [2.09, 6.74, 16.16], [-0.9, 8.3, 16.16], [-0.25, 5.76, 16.36], [1.44, 9.27, 16.36], [3.06, 3.72, 16.66], [-0.11, 1.29, 16.66], [3.71, 1.29, 17.78], [6.88, 3.72, 17.78], [5.26, 9.27, 18.08], [3.58, 5.76, 18.08], [2.92, 8.3, 18.28], [5.92, 6.74, 18.28], [1.47, 2.51, 18.36], [1.25, 0.29, 19.58], [1.69, 4.73, 19.58], [5.93, 3.58, 20.08], [-0.03, 6.45, 20.08], [4.67, 1.44, 20.08], [1.22, 8.59, 20.08], [4.64, 9.74, 20.57], [4.2, 5.3, 20.57], [4.42, 7.52, 21.79], [2.97, 1.73, 21.87], [-0.03, 3.29, 21.87], [0.63, 0.75, 22.07], [2.31, 4.26, 22.07], [2.18, 8.73, 22.37], [-0.99, 6.31, 22.37], [2.89, 6.27, 23.58], [6.0, 8.77, 23.52], [6.25, 4.33, 23.87], [4.52, 0.75, 23.66], [3.94, 3.31, 23.9], [6.77, 1.8, 23.97], [0.59, 7.42, 24.04], [0.55, 5.28, 25.56], [0.88, 9.7, 25.1], [4.93, 8.58, 25.78], [1.0, 1.42, 25.52], [3.81, 6.35, 25.95], [2.3, 3.51, 25.72], [5.66, 4.65, 26.44], [4.95, 0.36, 26.19], [5.56, 2.38, 27.52], [2.01, 6.87, 27.62], [-0.5, 7.91, 26.68], [-0.27, 5.8, 27.88], [1.34, 9.38, 27.64], [3.13, 2.09, 27.6], [7.36, 0.61, 27.42], [3.31, 0.95, 47.17], [-0.38, 9.86, 46.36], [1.41, 2.07, 45.57], [-0.4, 9.87, 44.03], [1.39, 2.07, 43.25], [3.29, 0.96, 42.46], [1.38, 2.08, 40.89], [3.28, 0.97, 40.11], [-0.4, 9.88, 39.32], [3.27, 0.97, 37.76], [-0.41, 9.88, 36.97], [1.39, 2.08, 36.19], [-0.43, 9.89, 34.57], [1.36, 2.07, 33.88], [3.31, 0.88, 33.02], [1.39, 1.89, 31.46], [3.29, 0.9, 30.74], [0.21, 0.04, 29.03], [1.45, 4.29, 47.17], [-0.49, 3.18, 46.36], [-0.45, 5.41, 45.57], [-0.5, 3.19, 44.03], [-0.47, 5.41, 43.25], [1.43, 4.3, 42.46], [-0.48, 5.42, 40.89], [1.42, 4.31, 40.11], [-0.51, 3.19, 39.32], [1.41, 4.31, 37.76], [-0.51, 3.19, 36.97], [-0.47, 5.42, 36.19], [-0.52, 3.21, 34.6], [-0.45, 5.44, 33.88], [1.39, 4.24, 32.98], [-0.27, 5.59, 31.38], [1.42, 4.22, 30.67], [-0.48, 3.23, 30.17], [-0.41, 7.64, 47.17], [5.3, 6.52, 46.36], [5.34, 8.75, 45.57], [5.28, 6.53, 44.03], [5.32, 8.76, 43.25], [-0.43, 7.64, 42.46], [5.3, 8.77, 40.89], [-0.44, 7.65, 40.11], [5.28, 6.53, 39.32], [-0.45, 7.65, 37.76], [5.28, 6.54, 36.97], [5.32, 8.76, 36.19], [5.25, 6.55, 34.57], [5.31, 8.78, 33.89], [-0.45, 7.66, 33.02], [5.42, 8.91, 31.5], [-0.58, 7.67, 30.62], [5.19, 6.62, 30.06], [7.13, 0.95, 47.17], [3.44, 9.86, 46.36], [5.24, 2.07, 45.57], [3.42, 9.87, 44.03], [5.21, 2.07, 43.25], [7.12, 0.96, 42.46], [5.2, 2.08, 40.89], [7.1, 0.97, 40.11], [3.42, 9.88, 39.32], [7.09, 0.97, 37.76], [3.42, 9.88, 36.97], [5.21, 2.08, 36.19], [3.4, 9.87, 34.59], [5.18, 2.11, 33.9], [7.01, 1.04, 33.06], [4.92, 2.31, 31.38], [6.89, 1.13, 30.81], [3.41, 9.91, 30.12], [5.27, 4.29, 47.17], [3.34, 3.18, 46.36], [3.38, 5.41, 45.57], [3.32, 3.19, 44.03], [3.35, 5.41, 43.25], [5.26, 4.3, 42.46], [3.34, 5.42, 40.89], [5.24, 4.31, 40.11], [3.32, 3.19, 39.32], [5.23, 4.31, 37.76], [3.31, 3.19, 36.97], [3.35, 5.42, 36.19], [3.3, 3.2, 34.55], [3.36, 5.4, 33.85], [5.34, 4.38, 32.99], [3.32, 5.22, 31.42], [5.4, 4.48, 30.71], [2.57, 2.65, 29.24], [3.41, 7.64, 47.17], [1.48, 6.52, 46.36], [1.52, 8.75, 45.57], [1.46, 6.53, 44.03], [1.49, 8.76, 43.25], [3.4, 7.64, 42.46], [1.48, 8.77, 40.89], [3.38, 7.65, 40.11], [1.46, 6.53, 39.32], [3.37, 7.65, 37.76], [1.45, 6.54, 36.97], [1.49, 8.76, 36.19], [1.47, 6.52, 34.56], [1.46, 8.75, 33.9], [3.36, 7.66, 32.98], [1.32, 8.69, 31.25], [3.46, 7.78, 30.78], [2.45, 6.39, 29.29]], "relaxed_positions_A": [[3.37, 0.94, 6.69], [-0.42, 4.09, 6.71], [5.34, 8.86, 6.61], [3.51, 6.19, 6.59], [2.86, 8.69, 6.67], [5.98, 6.37, 6.66], [1.47, 2.51, 6.91], [0.96, 0.32, 8.12], [2.0, 4.7, 8.11], [5.92, 3.56, 8.78], [0.09, 6.37, 8.55], [4.68, 1.46, 8.76], [1.11, 8.67, 8.55], [4.47, 9.55, 9.03], [4.38, 5.51, 9.01], [4.42, 7.52, 10.51], [2.9, 1.73, 10.48], [0.06, 3.28, 10.49], [0.59, 0.72, 10.64], [2.37, 4.3, 10.63], [2.15, 8.77, 10.88], [-0.96, 6.26, 10.88], [2.83, 6.31, 12.07], [6.01, 8.73, 12.07], [6.14, 4.26, 12.37], [4.46, 0.75, 12.37], [3.8, 3.29, 12.57], [6.8, 1.73, 12.57], [0.6, 7.52, 12.65], [0.37, 5.3, 13.87], [0.82, 9.74, 13.87], [5.05, 8.59, 14.37], [0.84, 1.44, 14.37], [3.79, 6.45, 14.37], [2.1, 3.58, 14.37], [5.52, 4.73, 14.86], [5.08, 0.29, 14.86], [5.3, 2.51, 16.08], [2.09, 6.74, 16.16], [-0.9, 8.3, 16.16], [-0.25, 5.76, 16.36], [1.44, 9.27, 16.36], [3.06, 3.72, 16.66], [-0.11, 1.29, 16.66], [3.71, 1.29, 17.78], [6.88, 3.72, 17.78], [5.26, 9.27, 18.08], [3.58, 5.76, 18.08], [2.92, 8.3, 18.28], [5.92, 6.74, 18.28], [1.47, 2.51, 18.36], [1.25, 0.29, 19.58], [1.69, 4.73, 19.58], [5.93, 3.58, 20.08], [-0.03, 6.45, 20.08], [4.67, 1.44, 20.08], [1.22, 8.59, 20.08], [4.64, 9.74, 20.57], [4.2, 5.3, 20.57], [4.42, 7.52, 21.79], [2.97, 1.73, 21.87], [-0.03, 3.29, 21.87], [0.63, 0.75, 22.07], [2.31, 4.26, 22.07], [2.18, 8.73, 22.37], [-0.99, 6.31, 22.37], [2.91, 6.27, 23.59], [5.99, 8.77, 23.54], [6.23, 4.31, 23.86], [4.5, 0.75, 23.71], [3.9, 3.3, 23.9], [6.75, 1.78, 23.9], [0.59, 7.42, 24.06], [0.51, 5.24, 25.52], [0.84, 9.72, 25.14], [4.92, 8.57, 25.82], [0.95, 1.46, 25.49], [3.83, 6.33, 25.98], [2.29, 3.52, 25.77], [5.62, 4.55, 26.44], [4.94, 0.35, 26.26], [5.59, 2.35, 27.71], [2.0, 6.86, 27.59], [-0.52, 7.87, 26.71], [-0.27, 5.72, 27.87], [1.31, 9.4, 27.7], [3.12, 2.16, 27.64], [7.4, 0.57, 27.4], [3.31, 0.98, 47.08], [-0.38, 9.89, 46.27], [1.41, 2.09, 45.48], [-0.4, 9.89, 43.94], [1.39, 2.1, 43.16], [3.29, 0.98, 42.37], [1.37, 2.11, 40.8], [3.28, 0.99, 40.02], [-0.4, 9.9, 39.23], [3.27, 0.99, 37.67], [-0.41, 9.9, 36.88], [1.39, 2.1, 36.1], [-0.44, 9.96, 34.54], [1.35, 2.1, 33.74], [3.32, 0.92, 32.99], [1.37, 1.74, 31.43], [3.28, 0.92, 30.66], [0.16, -0.05, 29.02], [1.45, 4.32, 47.08], [-0.49, 3.2, 46.27], [-0.45, 5.43, 45.48], [-0.51, 3.21, 43.94], [-0.47, 5.44, 43.16], [1.43, 4.32, 42.37], [-0.49, 5.45, 40.8], [1.42, 4.33, 40.02], [-0.51, 3.22, 39.23], [1.41, 4.34, 37.67], [-0.51, 3.22, 36.88], [-0.47, 5.44, 36.1], [-0.53, 3.25, 34.55], [-0.44, 5.49, 33.74], [1.39, 4.26, 32.89], [-0.2, 5.79, 31.33], [1.41, 4.41, 30.5], [-0.45, 3.32, 30.53], [-0.41, 7.66, 47.08], [5.3, 6.54, 46.27], [5.34, 8.77, 45.48], [5.28, 6.55, 43.94], [5.32, 8.78, 43.16], [-0.43, 7.66, 42.37], [5.3, 8.79, 40.8], [-0.44, 7.67, 40.02], [5.28, 6.56, 39.23], [-0.45, 7.68, 37.67], [5.27, 6.56, 36.88], [5.32, 8.79, 36.1], [5.22, 6.56, 34.54], [5.31, 8.81, 33.78], [-0.45, 7.7, 33.14], [5.49, 8.91, 31.46], [-0.59, 7.77, 30.33], [5.18, 6.65, 30.06], [7.13, 0.98, 47.08], [3.44, 9.89, 46.27], [5.24, 2.09, 45.48], [3.42, 9.89, 43.94], [5.21, 2.1, 43.16], [7.12, 0.98, 42.37], [5.2, 2.11, 40.8], [7.1, 0.99, 40.02], [3.42, 9.9, 39.23], [7.09, 0.99, 37.67], [3.41, 9.9, 36.88], [5.21, 2.1, 36.1], [3.4, 9.89, 34.55], [5.17, 2.16, 33.78], [6.98, 1.06, 33.02], [4.88, 2.35, 31.37], [6.9, 1.16, 30.74], [3.41, 9.91, 30.28], [5.27, 4.32, 47.08], [3.34, 3.2, 46.27], [3.38, 5.43, 45.48], [3.32, 3.21, 43.94], [3.35, 5.44, 43.16], [5.26, 4.32, 42.37], [3.34, 5.45, 40.8], [5.24, 4.33, 40.02], [3.32, 3.22, 39.23], [5.23, 4.34, 37.67], [3.31, 3.22, 36.88], [3.35, 5.44, 36.1], [3.29, 3.24, 34.51], [3.36, 5.42, 33.73], [5.35, 4.43, 32.92], [3.32, 5.27, 31.38], [5.37, 4.49, 30.58], [2.52, 2.73, 29.26], [3.41, 7.66, 47.08], [1.48, 6.54, 46.27], [1.52, 8.77, 45.48], [1.46, 6.55, 43.94], [1.49, 8.78, 43.16], [3.4, 7.66, 42.37], [1.48, 8.79, 40.8], [3.38, 7.67, 40.02], [1.46, 6.56, 39.23], [3.37, 7.68, 37.67], [1.45, 6.56, 36.88], [1.49, 8.79, 36.1], [1.5, 6.53, 34.53], [1.45, 8.78, 33.78], [3.36, 7.69, 32.93], [1.27, 8.69, 31.27], [3.44, 7.79, 30.72], [2.42, 6.39, 29.28]], "largest_force_eV_per_A": 0.073}, "notes_on_the_results": {"warnings": ["Alone, the slab of Al₆Ge₅ has states deep in its gap, as a face that isn't fully reconstructed does. Its bare levels, the dipole and the work may therefore be far from a real surface's, and so may the line-up where the crystals hardly bond.", "The joined cell has next to no gap in r²SCAN, so the offsets depend on how the states there are filled.", "The joined cell has rearranged, moving an atom of Al in Al₆Ge₅ by 1.6 Å and an atom of F in CaF₂ by 1.4 Å, and another search could end elsewhere.", "Alone, the slab of Al₆Ge₅ has rearranged, moving an atom of Al by 1.7 Å, much as in the joined cell. Its bare levels are that slab's, and the work is measured against it."]}, "run_times": ["structure search with the learned potential PET-MAD and D3 (196 atoms): 473 s on 16 vCPUs (Intel Xeon).", "r²SCAN+rVV10 potentials and edges of a bulk crystal in our DFT code, 2 runs (3 to 22 atoms): 7 to 9 s each on 16 vCPUs (AMD EPYC, Intel Xeon).", "HSE06 band edges of a bulk crystal in our DFT code (22 atoms): 8 s on 60 vCPUs (AMD EPYC).", "HSE06 band edges of a bulk crystal in our DFT code (3 atoms): 5 s on 16 vCPUs (Intel Xeon).", "r²SCAN+rVV10 relaxation of a slab in our DFT code, 5 runs (88 to 196 atoms): 68 to 1,248 s each on 16 vCPUs (Intel Xeon).", "r²SCAN+rVV10 single point of a slab in our DFT code, 5 runs (88 to 196 atoms): 53 to 204 s each on 16 vCPUs (AMD EPYC, Intel Xeon)."]}